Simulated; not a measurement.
{"formula": "NaEu3Ti4O12", "space_group": "Pm", "property": "band gap", "method": {"name": "HSE06, without phonons or spin–orbit coupling", "program": "dft", "known_error": "In our tests HSE06 and r²SCAN disagreed on which magnets are half-metals, as on Co₂MnSi and Co₂FeSi, and we have no test of one spin's gap against measurement."}, "notes": ["HSE06 exaggerates a metal's splitting of the spins, and can make a half-metal of one that really has no such gap, or no moments.", "The calculation keeps the crystal's symmetry, so it could miss a gap that needs orbitals or charges to order, or atoms to pair.", "The remaining notes are on the crystal's structure and ground state.", "r²SCAN can make the volume of a compound of divalent Eu 5% too small.", "r²SCAN can choose the wrong magnetic order in a metal."], "caution": "The crystal's structure or ground state is in some doubt; see the notes after the results.", "values": {"band_gap_eV": 0.0, "gap_of_one_spin_eV": 3.91}, "structure": {"cell": {"a": 5.457, "b": 7.735, "c": 5.477, "beta": 90.12}, "sites": [["Na", "1a", -0.0064, 0, 0.0127], ["Eu", "1a", 0.4921, 0, 0.5004], ["Eu", "1b", 0.5006, 0.5, 0.548], ["Eu", "1b", 0.9912, 0.5, 0.0521], ["Ti", "2c", 0.4897, 0.2442, 0.0261], ["Ti", "2c", 0.9943, 0.2466, 0.5313], ["O", "1a", 0.5585, 0, 0.0151], ["O", "1a", 0.9437, 0, 0.5383], ["O", "1b", 0.0577, 0.5, 0.5006], ["O", "1b", 0.44, 0.5, 0.0166], ["O", "2c", 0.2235, 0.218, 0.2377], ["O", "2c", 0.288, 0.2304, 0.729], ["O", "2c", 0.7197, 0.2787, 0.298], ["O", "2c", 0.7782, 0.2901, 0.7923]], "relaxed_in": "r²SCAN", "starting_structure": "a guess, made by putting other elements into another crystal's structure, and relaxing or resizing it with learned potentials"}, "ground_state": {"method": "r²SCAN", "program": "dft", "energy_above_hull_meV_per_atom": 0, "band_gap_eV": 0.0, "magnetic_order": "ferromagnetic", "kind_of_order_is_decided_in_this_method": false}, "notes_on_the_results": {"notes": ["It is a half-metal in HSE06: the minority spin has a gap of 3.91 eV, with the Fermi level about 3.3 eV above the gap's lower edge.", "In r²SCAN it is a half-metal too.", "The remaining notes are on the crystal's structure and ground state.", "The magnetic order is undecided, since the lowest states are too close to rank with confidence.", "r²SCAN puts europium's filled 4f states too high, which often closes a gap, and then makes its magnetic order unreliable. In that functional the crystal's electrons nearly fill whole bands, so the real one may well be a semiconductor."]}, "run_times": {"this_property": ["HSE06 single point with band energies, 2 runs (20 atoms, 64 k-points, bands at 3 k-points, spin-polarised): 80 min to 2.1 h each on 16 vCPUs (Intel Xeon).", "PBEsol+U single point (20 atoms, 12 k-points, spin-polarised): 76 s on 4 vCPUs (Intel Xeon).", "PBEsol+U search for the lowest filling of the orbitals (20 atoms, 12 k-points, spin-polarised, light settings): 2.8 min on 4 vCPUs (Intel Xeon).", "PBEsol+U single point (20 atoms, 12 k-points, spin-polarised): 21 s on 4 vCPUs (Intel Xeon).", "HSE06 single point with band energies, with its SCF unconverged (20 atoms, 64 k-points, bands at 3 k-points, spin-polarised): 4.4 min on 16 vCPUs (Intel Xeon).", "Together these used 56 vCPU-hours."]}}